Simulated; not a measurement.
{"series": "Adsorption of the methylchlorosilanes on Ir(111), with a quarter layer of O in fcc hollows (2×2)", "what_changes": "the number of Cl", "about": "These values are gathered from the members' own records, and the series may have further members that aren't given here. A pair of members is compared in the methods that have both. The methods disagree on it if two put it in opposite orders, each by more than any stated margin, and it's otherwise too close to tell if one is within that margin. Signs are counted likewise. A percentage is null where the mean size is within the margin. Agreement between methods doesn't show that they're right.", "quantities": [{"quantity": "adsorption energy, in eV", "methods_and_checks": ["Plane-wave PAW DFT, with one adsorbate in a periodic slab's cell. A learned potential proposed the poses, r²SCAN+rVV10 relaxed the best, and the other functionals took its lowest structure, which they relaxed again on metals and left as it was elsewhere, so another form may be lower in them. Each value is for the lowest structure found in which the adsorbate stays whole, counted from the clean slab and the free adsorbate, and is negative for binding. A member that reacted in every start, or in effect in its lowest structure, is missing. Reactions weren't searched for and no barrier was calculated, so a member with no remark on a lower product may be only metastable too. Members can also differ in their cell, as each one's coverage shows, and unlike surfaces in their slab's thickness and in how fully they're ended."], "members": [{"member": "SiMe4", "note": "1.0 per nm²; H bonded to the surface's Ir at 1.95 Å; its class is unchecked against measurements", "r²SCAN+rVV10": -0.76, "rev-vdW-DF2": -0.57, "vdW-DF2": -0.46}, {"member": "SiMe3Cl", "note": "1.0 per nm²; Cl bonded to the surface's Ir at 2.53 Å; the search also met a lower product of a reaction, at -1.62 eV in r²SCAN+rVV10; its class is unchecked against measurements", "r²SCAN+rVV10": -0.92, "rev-vdW-DF2": -0.74, "vdW-DF2": -0.56}, {"member": "SiMe2Cl2", "note": "1.0 per nm²; Cl bonded to the surface's Ir at 2.55 Å; the search also met a lower product of a reaction, at -2.04 eV in r²SCAN+rVV10; its class is unchecked against measurements", "r²SCAN+rVV10": -0.87, "rev-vdW-DF2": -0.69, "vdW-DF2": -0.53}, {"member": "SiMeCl3", "note": "1.0 per nm²; Cl bonded to the surface's Ir at 2.62 Å; the search also met a lower product of a reaction, at -2.11 eV in r²SCAN+rVV10; its class is unchecked against measurements", "r²SCAN+rVV10": -0.77, "rev-vdW-DF2": -0.59, "vdW-DF2": -0.5}, {"member": "SiCl4", "note": "1.0 per nm²; Cl bonded to the surface's Ir at 2.70 Å; the search also met a lower product of a reaction, at -2.17 eV in r²SCAN+rVV10; its class is unchecked against measurements", "r²SCAN+rVV10": -0.68, "rev-vdW-DF2": -0.51, "vdW-DF2": -0.46}], "agreement": {"margin": 0.05, "all methods": {"on_each_member's_sign": {"agree": 5, "disagree": 0}, "on_each_pair's_order": {"agree": 5, "disagree": 0, "too_close_to_tell": 5}}, "rev-vdW-DF2 against r²SCAN+rVV10": {"on_each_member's_sign": {"agree": 5, "disagree": 0}, "on_each_pair's_order": {"agree": 8, "disagree": 0, "too_close_to_tell": 2}, "mean_difference": 0.18, "mean_absolute_difference_as_percent_of_the_mean_size": 22.5, "mean_absolute_difference_in_changes_between_members_as_percent_of_their_mean_size": 6.8}, "vdW-DF2 against r²SCAN+rVV10": {"on_each_member's_sign": {"agree": 5, "disagree": 0}, "on_each_pair's_order": {"agree": 5, "disagree": 0, "too_close_to_tell": 5}, "mean_difference": 0.298, "mean_absolute_difference_as_percent_of_the_mean_size": 37.2, "mean_absolute_difference_in_changes_between_members_as_percent_of_their_mean_size": 59.3}}}]}